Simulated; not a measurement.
{"title": "Al dissolved in ordered TiTaN₂", "series": ["Al in conducting nitrides, between the sites", "Al in conducting nitrides, on a metal's site", "Al in conducting nitrides, on a non-metal's site", "Guests in ordered TiTaN₂, between the sites", "Guests in ordered TiTaN₂, on the N site", "Guests in ordered TiTaN₂, on the Ta site", "Guests in ordered TiTaN₂, on the Ti site"], "method": "Plane-wave PAW DFT in our DFT code, in a neutral periodic cell of the ideal crystal, of fixed size, at 0 K, with no zero-point energy or spin–orbit coupling. The learned potential PET-OMat-S 1.0 proposed starting structures, and gives none of the values. r²SCAN relaxed them with quicker settings: a 2×2×2 k-mesh, a smearing of 0.2 eV, coarser grids, larger cores for a host's late metals, and plane waves that fade out around 390 eV. r²SCAN's energies are single points at those structures, on a 6×6×6 mesh (interpolated from a coarser one) with that cutoff at 510 eV and a search for lower electronic and magnetic states, and are extrapolated from a smearing of 0.1 eV to none. PBEsol, RPBE and optB86b-vdW gave single points on the coarse mesh, with spin only where r²SCAN has moments and with those structures stretched to each one's own lattice, and take r²SCAN's correction for the mesh. Tantalum has 13 valence electrons.", "definitions": "A solution energy is that of putting one guest atom in the crystal, and is positive where that costs energy. The guest comes from face-centred cubic Al. A removed host atom joins its own pure element (hexagonal close-packed Ti; body-centred cubic Ta; N₂ gas), so energies for different sites aren't for one equilibrium. A relaxation volume is by how much the defect would swell the crystal at a fixed shape (which the bulk modulus also assumes), from the cell's pressure. The strain energy is roughly what that swelling would take off the solution energy, and hasn't been taken off.", "known_errors": "These solution energies haven't been checked against measurements. In tests, a final mesh 1.6 times as dense moved 9 solution energies by 0.03 eV on average (0.9% of their size, and 0.06 eV at most). Cells of twice the size moved 15 solution energies by 0.05 eV on average (1.4% of their size, and 0.19 eV at most). VASP in our DFT code's place moved 9 solution energies by 0.01 eV on average (0.3% of their size, and 0.03 eV at most).", "host": {"name": "ordered TiTaN₂", "structure": "rock salt with its two metals in the γ-LiFeO₂ order, as a model of the random alloy", "space_group": "I4_1/amd (141)", "r²SCAN lattice constants, Å": [4.319, 4.319, 8.647], "r²SCAN bulk modulus, GPa": 322, "supercell": "128 sites, at least 12.22 Å from their images", "formation energy, eV per atom": {"r²SCAN": -1.5, "PBEsol": -1.53, "RPBE": -1.12, "optB86b-vdW": -1.53}, "r²SCAN mean Bader charges, e": {"Ti": 1.74, "Ta": 2.06, "N": -1.9}}, "sites": {"on the Ti site": {"solution energy, eV": {"against pure Ti": {"r²SCAN": 1.42, "PBEsol": 1.72, "RPBE": 1.45, "optB86b-vdW": 1.58}}, "agreement": "r²SCAN, PBEsol, RPBE and optB86b-vdW put it from 1.42 to 1.72 eV, a spread of 21% of r²SCAN's value.", "in r²SCAN": {"guest's nearest atoms' distances, Å": {"N": [2.02, 2.02, 2.02, 2.03, 2.07, 2.07]}, "guest's Bader charge, e": 2.54, "guest's Bader volume, Å³": 3.4, "guest's moment, μB": 0.0, "relaxation volume, Å³": -1.1, "those distances in the perfect crystal, Å": {"N": [2.14, 2.14, 2.16, 2.16, 2.16, 2.16]}, "guest's distance from the site, Å": 0.02, "largest move of a host atom, Å": 0.15, "strain energy of the fixed cell, eV": 0.0, "atoms around the guest (x y z from it, Å)": "N 0.00 2.02 -0.02; N 0.00 -2.02 0.00; N 0.00 -0.02 -2.02; N 0.00 0.00 2.03; N -2.07 0.00 -0.01; N 2.07 0.00 -0.01; Ti 2.13 0.00 -2.22; Ti -2.13 0.01 -2.22; Ti 0.00 -2.19 2.18; Ti 0.00 2.21 2.16; Ta -2.19 -0.01 2.19; Ta 2.15 -2.22 -0.01; Ta 2.19 -0.02 2.19; Ta -2.16 2.22 0.01; Ta -2.15 -2.23 0.00; Ta 2.16 2.22 0.01; Ta 0.00 2.17 -2.24; Ta 0.01 -2.21 -2.21"}}, "on the Ta site": {"solution energy, eV": {"against pure Ta": {"r²SCAN": -0.24, "PBEsol": 0.17, "RPBE": -0.03, "optB86b-vdW": 0.01}}, "agreement": "r²SCAN, PBEsol, RPBE and optB86b-vdW put it from -0.24 to 0.17 eV, a spread of 171% of r²SCAN's value, and differ on its sign.", "in r²SCAN": {"guest's nearest atoms' distances, Å": {"N": [1.98, 1.98, 2.07, 2.08, 2.08, 2.08]}, "guest's Bader charge, e": 2.54, "guest's Bader volume, Å³": 3.4, "guest's moment, μB": 0.0, "relaxation volume, Å³": -3.9, "those distances in the perfect crystal, Å": {"N": [2.16, 2.16, 2.16, 2.16, 2.19, 2.19]}, "guest's distance from the site, Å": 0.0, "largest move of a host atom, Å": 0.18, "strain energy of the fixed cell, eV": 0.01, "atoms around the guest (x y z from it, Å)": "N 0.00 -1.98 -0.02; N 0.00 1.98 -0.02; N 0.00 0.00 2.07; N -2.08 0.00 0.00; N 2.08 0.00 0.00; N 0.00 0.00 -2.08; Ti 0.00 2.22 -2.10; Ti -2.11 2.21 0.01; Ti -2.11 -2.21 0.00; Ti 0.00 -2.22 -2.10; Ti 2.12 -2.20 0.00; Ti 2.12 2.21 0.00; Ti -2.17 0.00 2.16; Ta 0.00 -2.21 2.12; Ti 2.17 0.00 2.16; Ta 0.00 2.21 2.12; Ta -2.17 0.01 -2.18; Ta 2.17 0.00 -2.18"}}, "on the N site": {"solution energy, eV": {"against pure N": {"r²SCAN": 8.17, "PBEsol": 8.52, "RPBE": 7.31, "optB86b-vdW": 8.27}}, "agreement": "r²SCAN, PBEsol, RPBE and optB86b-vdW put it from 7.31 to 8.52 eV, a spread of 15% of r²SCAN's value.", "in r²SCAN": {"guest's nearest atoms' distances, Å": {"N": [2.13, 2.68, 2.69], "Ti": [2.27, 2.28, 2.54], "Ta": [2.39, 2.49, 2.57]}, "guest's Bader charge, e": 0.84, "guest's Bader volume, Å³": 8.7, "guest's moment, μB": 0.0, "relaxation volume, Å³": 14.3, "those distances in the perfect crystal, Å": {"Ti": [2.14, 2.16, 2.16], "Ta": [2.16, 2.16, 2.19]}, "guest's distance from the site, Å": 0.56, "largest move of a host atom, Å": 0.51, "strain energy of the fixed cell, eV": 0.16, "atoms around the guest (x y z from it, Å)": "N 0.15 1.52 1.49; Ti 0.37 -0.65 2.14; Ti 0.32 2.15 -0.69; Ta -2.26 -0.53 -0.59; Ta 2.41 -0.42 -0.43; Ti 0.18 -2.50 -0.42; Ta 0.18 -0.40 -2.53; N -2.00 -0.38 1.74; N -2.00 1.75 -0.44; N 2.39 1.80 -0.45; N 2.42 -0.39 1.81; N 0.16 -2.61 1.74; Ta -1.94 1.81 1.76; N 0.20 1.80 -2.64; N -2.00 -2.58 -0.41; N -1.99 -0.35 -2.67; Ta 2.25 1.82 1.77; N 2.33 -2.54 -0.42"}}, "added, as an interstitial": {"solution energy, eV": {"r²SCAN": 7.63, "PBEsol": 8.29, "RPBE": 7.65, "optB86b-vdW": 7.88}, "agreement": "r²SCAN, PBEsol, RPBE and optB86b-vdW put it from 7.63 to 8.29 eV, a spread of 9% of r²SCAN's value.", "in r²SCAN": {"form": "The guest lies off the sites, 1.8 Å from the nearest.", "guest's nearest atoms' distances, Å": {"N": [1.79, 1.79, 1.82, 1.82], "Ti": [2.32, 2.32]}, "guest's Bader charge, e": 2.44, "guest's Bader volume, Å³": 2.9, "guest's moment, μB": 0.0, "relaxation volume, Å³": 20.0, "atoms around the guest (x y z from it, Å)": "N 1.08 -0.94 -1.07; N -1.08 -0.94 1.07; N 1.02 1.10 1.03; N -1.02 1.10 -1.03; Ti 1.39 -1.23 1.38; Ti -1.39 -1.23 -1.38; Ta -1.34 1.45 1.35; Ta 1.34 1.45 -1.35", "strain energy of the fixed cell, eV": 0.31}}}, "run_times": ["r²SCAN relaxation of the perfect supercell, in our DFT code (128 atoms): 82 s on 16 vCPUs (AMD EPYC).", "r²SCAN single points at the full cutoff, on the fine mesh with a search for lower electronic states, and on the coarse mesh, in our DFT code, 7 runs (128 to 129 atoms): 547 to 963 s each on 32 vCPUs (AMD EPYC, Intel Xeon).", "single points in PBEsol, RPBE, optB86b-vdW, in our DFT code, 5 runs (128 to 129 atoms): 118 to 372 s each on 8 vCPUs (AMD EPYC).", "relaxations of a reference crystal or molecule in each functional, in our DFT code, 10 runs (1 to 8 atoms): 4 to 110 s each on 8 vCPUs (AMD EPYC).", "a search for single sites' forms with the learned potential PET-OMat-S 1.0, which only proposes structures, 3 runs (128 atoms): 131 to 175 s each on 4 vCPUs (AMD EPYC).", "r²SCAN relaxations of one site, in our DFT code, 3 runs (128 atoms): 139 to 319 s each on 8 vCPUs (AMD EPYC, Intel Xeon).", "a search for forms and paths with the learned potential PET-OMat-S 1.0, which only proposes structures (129 atoms): 3,753 s on 8 vCPUs (AMD EPYC).", "a stretch of the search for the lowest path, which is many r²SCAN relaxations and elastic bands, in our DFT code, 8 runs (129 atoms): 1,204 to 4,438 s each on 16 vCPUs (AMD EPYC).", "single points in HSE06, in our DFT code (129 atoms): 51 s on one H200."]}